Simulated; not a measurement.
{"formula": "RaMnS3", "space_group": "P6_3/mmc", "property": "orbital make-up of the electronic states", "method": {"name": "r²SCAN, with Löwdin's projections of the states", "program": "our DFT code", "known_error": "In our tests on 61 crystals, our DFT code and VASP agreed within 0.05 eV on a centre and 1 point on a share nine times in ten, but another choice of orbitals often changes a share by 10 to 60% of itself, and typically moves a centre by 0.1 eV, or by 0.3 for an early metal's d and 0.7 for a metal's p."}, "notes": ["Our DFT code projects the states on free atoms' orbitals, made orthogonal by Löwdin's method, and our own script averages over energy, so counts and shares are approximate.", "A shell's centre is the mean energy of the middle 80% of its filled states, over all its element's atoms, and its marks are the means around their 10% and 90% points. Its count includes its share of the bonds, so a formally empty shell has one too.", "Energies are from the valence-band top, and states are counted down to −12 eV, or −17 for S 3p. A shell may have gaps between its marks, so its centre is a mean and needn't be a level. Weight in a distant band can pull a mark far out, and the centre too.", "The shares of the highest filled and the lowest empty state are means over any states that are degenerate with them. Those within 0.3 eV can differ, since a flatter band nearby can outweigh that state.", "The rest of the states lies in shells that aren't named, such as most elements' outer s, or in no orbital, as between the atoms. Most metals' empty p shells aren't projected on, so their neighbours' counts and shares take in part of that weight.", "The empty d shell of Ra is projected on for the shares, and not for the counts.", "The d shell of Ra is wide enough to take in part of the neighbours' states, so its weight in the filled states can be too high.", "The values leave out spin–orbit coupling.", "The remaining notes are on the crystal's structure and ground state.", "Nearly all the compounds of Ra from which the hull is built are copies of like elements' compounds, so a missing competing phase is likelier than usual.", "r²SCAN can choose the wrong magnetic order, or give one to a crystal that really has none."], "caution": "The crystal's structure or ground state is in some doubt; see the notes after the results.", "structure": {"cell": {"a": 6.83, "c": 5.768}, "sites": [["Ra", "2c", "1/3", "2/3", 0.25], ["Mn", "2a", 0, 0, 0], ["S", "6h", 0.8433, 0.6866, 0.25]], "relaxed_in": "r²SCAN", "starting_structure": "a guess, made by putting other elements into another crystal's structure, with its cell estimated from like compounds, by learned potentials and a fit to DFT's volumes"}, "values": {"filled_shells": {"Mn 3d": {"electrons_per_atom": 5.3, "centre_eV": -3.51, "lower_mark_eV": -4.8, "upper_mark_eV": -1.9}, "S 3p": {"electrons_per_atom": 4.9, "centre_eV": -2.62, "lower_mark_eV": -4.7, "upper_mark_eV": -0.7}}, "shares_within_0.3_eV_of_the_valence_band_top_percent": {"S 3p": 97, "Ra 6d": 1, "the rest": 2}, "shares_within_0.3_eV_of_the_conduction_band_bottom_percent": {"Mn 3d": 46, "S 3p": 39, "Ra 6d": 11, "the rest": 4}, "shares_of_the_highest_filled_state_percent": {"S 3p": 99, "the rest": 1}, "shares_of_the_lowest_empty_state_percent": {"Mn 3d": 45, "S 3p": 33, "Ra 6d": 18, "the rest": 3}}, "ground_state": {"method": "r²SCAN", "program": "our DFT code", "energy_above_hull_meV_per_atom": 0, "magnetic_order": "antiferromagnetic"}, "notes_on_the_results": {"notes": ["The remaining notes are on the crystal's structure and ground state.", "Without a U, the gap in r²SCAN of a compound with moments on an open d shell can be several times too narrow."]}, "run_times": {"this_property": ["Our DFT code, r²SCAN single point with density of states, 2 runs (20 atoms, 75 k-points, 400-point k-mesh for the density of states, spin-polarised): 86 to 96 s each on 16 vCPUs (Intel Xeon).", "Of these, the runs added for the analysis of the shells (methods run: r²SCAN) used 26 vCPU-minutes.", "Of these, the runs added for the analysis of the band edges (methods run: r²SCAN) used 23 vCPU-minutes.", "A calculation may also rest on runs that weren't added for it."]}}